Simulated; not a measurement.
{"series": "Pairs of an interstitial N with a defect on a site of Al in wurtzite AlN, at the charge +1", "what_changes": "the partner", "about": "These values are gathered from the members' own records, and the series may have further members that aren't given here. A pair of members is compared in the methods that have both. The methods disagree on it if two put it in opposite orders, each by more than any stated margin, and it's otherwise too close to tell if one is within that margin. Signs are counted likewise. A percentage is null where the mean size is within the margin. Agreement between methods doesn't show that they're right.", "quantities": [{"quantity": "the relaxation volume with the Fermi level tied to the conduction band's edge, in Å³", "methods_and_checks": ["Plane-wave PAW DFT, from supercells' stresses, with each method on its own lattice. Against measurements, and as a share of their mean size, HSE06 missed the volumes of 12 dopants in Si, Ge, GaAs and diamond by 20% on average, the pressure shifts of 16 levels in Si, Ge, GaAs and InP by 19%, and the traceless dipoles of 6 defects in Si and diamond by 26%, with every clear sign right. Most of those levels' shifts are largely the band's own. No other host was checked, and so no oxide or nitride."], "members": [{"member": "B on a site of Al", "HSE06": 8.1, "DD-r²SCAN": 8.3, "r²SCAN": 8.2}, {"member": "Ga on a site of Al", "HSE06": 20.5, "DD-r²SCAN": 20.3, "r²SCAN": 20.3}, {"member": "Ge on a site of Al", "HSE06": 18.8, "DD-r²SCAN": 18.6, "r²SCAN": 18.8}, {"member": "Hf on a site of Al", "HSE06": 24.4, "DD-r²SCAN": 24.5, "r²SCAN": 24.5}, {"member": "Sc on a site of Al", "HSE06": 25.6, "DD-r²SCAN": 25.5, "r²SCAN": 25.5}, {"member": "Si on a site of Al", "HSE06": 14.3, "DD-r²SCAN": 14.2, "r²SCAN": 14.2}, {"member": "Y on a site of Al", "HSE06": 31.3, "DD-r²SCAN": 31.3, "r²SCAN": 31.4}, {"member": "Zr on a site of Al", "HSE06": 25.1, "DD-r²SCAN": 25.2, "r²SCAN": 25.5}], "agreement": {"margin": 0.7, "all methods": {"on_each_member's_sign": {"agree": 8, "disagree": 0}, "on_each_pair's_order": {"agree": 26, "disagree": 0, "too_close_to_tell": 2}}, "DD-r²SCAN against HSE06": {"on_each_member's_sign": {"agree": 8, "disagree": 0}, "on_each_pair's_order": {"agree": 26, "disagree": 0, "too_close_to_tell": 2}, "mean_difference": -0.025, "mean_absolute_difference_as_percent_of_the_mean_size": 0.6, "mean_absolute_difference_in_changes_between_members_as_percent_of_their_mean_size": 2.1}, "r²SCAN against HSE06": {"on_each_member's_sign": {"agree": 8, "disagree": 0}, "on_each_pair's_order": {"agree": 26, "disagree": 0, "too_close_to_tell": 2}, "mean_difference": 0.0375, "mean_absolute_difference_as_percent_of_the_mean_size": 0.7, "mean_absolute_difference_in_changes_between_members_as_percent_of_their_mean_size": 2.4}}}]}